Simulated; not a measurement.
{"formula": "La3Cu9In2", "space_group": "Immm", "property": "plasma frequency and Fermi velocity", "method": {"name": "r²SCAN", "program": "The DFT code and BoltzTraP2 26.3.1", "known_error": "In our tests on 28 metals, its plasma frequencies missed the measured ones by 13% in the median and were mostly too high, most of all in the magnets Fe and FeSn, at 1.7 and 2.6 times the measured."}, "notes": ["BoltzTraP2 interpolated the bands from 903 irreducible k-points. The sums over the Fermi surface are at 300 K, without spin–orbit coupling. The plasma frequency is Drude's, unscreened. All electrons are taken to have one mean free path λ, which isn't calculated. Correlations that make electrons heavier are left out."], "structure": {"cell": {"a": 4.356, "b": 8.742, "c": 13.487}, "sites": [["La", "2a", 0, 0, 0], ["La", "4i", 0, 0, 0.2866], ["Cu", "2d", 0.5, 0, 0.5], ["Cu", "8l", 0, 0.2885, 0.1348], ["Cu", "8l", 0, 0.3528, 0.3331], ["In", "4h", 0, 0.1882, 0.5]], "relaxed_in": "r²SCAN", "starting_structure": "a guess, made by putting other elements into a known structure and scaling its cell"}, "values": {"plasma_frequency_eV": 3.4, "rms_fermi_velocity_1e5_m_per_s": 3.84, "resistivity_times_mean_free_path_1e-16_ohm_m2": 18.3, "lowest_plasma_frequency_eV": 3.16, "highest_plasma_frequency_eV": 3.71, "resistivity_times_mean_free_path_along_best_axis_1e-16_ohm_m2": 15.3, "resistivity_times_mean_free_path_along_worst_axis_1e-16_ohm_m2": 20.9}, "ground_state": {"method": "r²SCAN", "program": "dft", "energy_above_hull_meV_per_atom": 71, "magnetic_order": "none"}, "notes_on_the_results": {"notes": ["The plasma frequency is 3.71 eV along a, 3.30 along c and 3.16 along b, with a root mean square of 3.40. On their own k-mesh, these sums have 0.55 states per eV and atom at the Fermi level.", "The resistivity times λ is 15.3 × 10⁻¹⁶ Ω m² along a, 19.7 along c and 20.9 along b, with a harmonic mean of 18.3."]}, "run_times": {"this_property": ["r²SCAN single point with band energies, 8 runs (14 atoms, 189 k-points): from 28 s (bands at 144 k-points) to 80 s (bands at 320 k-points) on 16 vCPUs, summing to 6.6 min.", "BoltzTraP2, band interpolation and Boltzmann transport, 4 runs (14 atoms, 8 bands): from 2 s (60 irreducible k-points) to 8 s (903 irreducible k-points) on 4 vCPUs (AMD EPYC), summing to 17 s.", "Together these used 1.8 vCPU-hours."]}}